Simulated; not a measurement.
{"formula": "Ba2Ni4Ga3Ge", "space_group": "P-4m2", "property": "orbital make-up of the electronic states", "method": {"name": "r²SCAN, with Löwdin's projections of the states", "program": "our DFT code", "known_error": "In our tests on 61 crystals, our DFT code and VASP agreed within 0.05 eV on a centre and 1 point on a share nine times in ten, but another choice of orbitals often changes a share by 10 to 60% of itself, and typically moves a centre by 0.1 eV, or by 0.3 for an early metal's d and 0.7 for a metal's p."}, "notes": ["Our DFT code projects the states on free atoms' orbitals, made orthogonal by Löwdin's method, and our own script averages over energy, so counts and shares are approximate.", "A shell's centre is the mean energy of the middle 80% of its filled states, over all its element's atoms, and its marks are the means around their 10% and 90% points. Its count includes its share of the bonds, so a formally empty shell has one too.", "Energies are from the Fermi level, and states are counted down to −12 eV, or −17 for Ba 5p, Ga 4s, Ga 4p, Ge 4s and Ge 4p. A shell may have gaps between its marks, so its centre is a mean and needn't be a level. Weight in a distant band can pull a mark far out, and the centre too.", "Densities of states are of both spins, and are converged to about 5%, except beside narrow peaks and in dips. Those at the Fermi level are averaged over about 0.1 eV, so beside a steep edge they take in its tail.", "The rest of the states lies in shells that aren't named, such as most elements' outer s, or in no orbital, as between the atoms. Most metals' empty p shells aren't projected on, so their neighbours' counts and shares take in part of that weight.", "The empty d shell of Ba is projected on for the shares, and not for the counts.", "The d shell of Ba is wide enough to take in part of the neighbours' states, so its weight at the Fermi level can be too high.", "These states are calculated without spin–orbit coupling, which would split Ba 5p."], "values": {"filled_shells": {"Ba 5p": {"electrons_per_atom": 5.9, "centre_eV": -13.27, "lower_mark_eV": -13.5, "upper_mark_eV": -12.3}, "Ni 3d": {"electrons_per_atom": 8.9, "centre_eV": -1.68, "lower_mark_eV": -2.7, "upper_mark_eV": -0.9}, "Ga 4s": {"electrons_per_atom": 1.5, "centre_eV": -6.28, "lower_mark_eV": -8.2, "upper_mark_eV": -2.3}, "Ga 4p": {"electrons_per_atom": 2.5, "centre_eV": -2.45, "lower_mark_eV": -7.2, "upper_mark_eV": -0.4}, "Ge 4s": {"electrons_per_atom": 1.5, "centre_eV": -8.58, "lower_mark_eV": -10.2, "upper_mark_eV": -3.6}, "Ge 4p": {"electrons_per_atom": 3.1, "centre_eV": -3.09, "lower_mark_eV": -6.7, "upper_mark_eV": -0.5}}, "states_at_the_fermi_level_per_eV_per_atom": 0.65, "mean_states_per_eV_per_atom_in_ranges_from_the_fermi_level": {"−1.5 to 0 eV": 1.45, "−0.3 to 0 eV": 0.74, "0 to 0.3 eV": 0.54, "0 to 1.5 eV": 0.51}, "shares_at_the_fermi_level_percent": {"Ni 3d": 45, "Ga 4p": 23, "Ba 5d": 13, "Ge 4p": 9, "Ga 4s": 3, "Ge 4s": 1, "the rest": 7}, "states_at_the_fermi_level_per_eV_per_atom_of_its_element": {"Ba 5d": 0.41, "Ni 3d": 0.72, "Ga 4s": 0.064, "Ga 4p": 0.51, "Ge 4s": 0.035, "Ge 4p": 0.57}}, "structure": {"cell": {"a": 4.248, "c": 11.074}, "sites": [["Ba", "2g", 0, 0.5, 0.2495], ["Ni", "1a", 0, 0, 0], ["Ni", "1b", 0.5, 0.5, 0], ["Ni", "2g", 0, 0.5, 0.5995], ["Ga", "1c", 0.5, 0.5, 0.5], ["Ga", "2g", 0, 0.5, 0.9049], ["Ge", "1d", 0, 0, 0.5]], "relaxed_in": "r²SCAN", "starting_structure": "a guess, made by putting other elements into a known structure and scaling its cell"}, "ground_state": {"method": "r²SCAN", "program": "our DFT code", "energy_above_hull_meV_per_atom": 156, "magnetic_order": "none"}, "notes_on_the_results": {"notes": ["Within 1.5 eV of the Fermi level the density of states, per eV and atom and averaged over about 0.1 eV, is highest (5.17) at −1.45 eV. It stays above half of that from −1.58 to −1.27 eV, which reaches beyond those 1.5 eV. Within 1.5 eV of the Fermi level it is lowest (0.39) at the upper end of that range."]}, "run_times": {"this_property": ["Our DFT code, r²SCAN single point with density of states, 2 runs (10 atoms, 324 k-points, 1,536-point k-mesh for the density of states): 26 to 51 s each on 16 vCPUs (AMD EPYC).", "Of these, the runs added for the analysis of the shells (methods run: r²SCAN) used 14 vCPU-minutes.", "Of these, the runs added for the analysis of the Fermi level (methods run: r²SCAN) used 6.9 vCPU-minutes.", "A calculation may also rest on runs that weren't added for it."]}}